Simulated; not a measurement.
{"material": "amorphous Al₅₇Si₄₃ oxynitride with 39% N", "family": "silicate, aluminate and oxynitride glasses", "design": {"Al": 57, "Mg": 0, "Sr": 0, "La": 0, "Y": 0, "Sc": 0, "Ta": 0, "Ti": 0, "nitrogen": 39}, "nominal_atomic_percent": {"Al": 23.41, "Si": 17.66, "O": 35.95, "N": 22.98}, "method": "One small cell of this glass, which a learned potential quenched from the melt. r²SCAN in the DFT code relaxed the atoms without spin, in a cell whose volume the potential had set, and HSE06 was run on the result. A gap lies between a cell's highest filled and lowest empty levels at Γ, so tail and defect states count. The formation energy is from the elements' crystals and O₂ and N₂ molecules, with no correction. The quench is many orders of magnitude faster than any real melt's, and the glass has no hydrogen or pores, so a deposited film may be denser or lighter. This composition may crystallise, unmix or lose nitrogen when it is really melted.", "check_against_measurements": "None of these values has been checked against measurements.", "atoms_in_the_cell": {"Al": 18, "N": 18, "O": 28, "Si": 14}, "shows_crystalline_order": false, "formation_energy_ev_per_atom": -2.236, "r2scan_gap_ev": 3.336, "hse06_gap_ev": 4.215, "relaxation": {"converged": true, "steps": 5, "energy_change_ev": -0.098, "largest_force_left_ev_per_angstrom": 0.05}, "structure_from_the_learned_potential": {"cubic_cell_side_angstrom": 9.723, "positions_angstrom": {"Al": [[6.876, 7.548, 1.793], [1.351, 4.706, 8.91], [9.534, 7.698, 8.85], [4.821, 1.304, 8.844], [4.798, 6.448, 7.558], [1.688, 0.543, 9.605], [5.741, 0.888, 6.098], [0.83, 0.541, 6.94], [8.885, 2.774, 0.706], [6.873, 8.866, 4.328], [8.365, 1.81, 3.869], [2.538, 2.593, 6.838], [0.136, 8.638, 4.663], [2.126, 7.677, 7.426], [7.736, 4.51, 2.935], [1.757, 3.794, 1.634], [3.817, 6.034, 2.332], [9.296, 9.667, 1.674]], "N": [[8.546, 5.356, 6.389], [0.924, 6.315, 7.923], [2.716, 3.951, 0.094], [4.128, 5.897, 4.117], [0.055, 0.579, 3.64], [8.284, 7.992, 5.215], [7.886, 7.631, 8.013], [6.722, 3.005, 6.636], [9.311, 5.466, 3.004], [6.47, 0.577, 8.04], [3.562, 7.772, 1.734], [4.352, 1.951, 7.138], [4.934, 4.73, 8.248], [6.652, 4.704, 4.335], [0.151, 4.331, 0.605], [6.051, 6.527, 6.211], [5.956, 8.319, 0.337], [1.449, 5.435, 5.129]], "O": [[1.733, 1.66, 5.513], [2.144, 5.359, 2.489], [1.828, 2.663, 2.961], [5.072, 2.624, 0.199], [1.292, 7.635, 3.493], [3.302, 6.6, 6.534], [8.762, 3.194, 4.84], [7.868, 8.87, 2.517], [8.515, 9.249, 0.039], [7.925, 2.69, 9.041], [3.632, 0.19, 9.68], [3.779, 7.605, 8.591], [0.017, 7.056, 0.736], [2.682, 0.161, 3.462], [1.278, 8.744, 6.059], [7.475, 5.804, 1.438], [1.162, 8.886, 8.49], [1.813, 1.492, 8.079], [1.222, 3.9, 7.266], [5.398, 9.097, 5.375], [4.826, 5.119, 1.283], [6.994, 0.998, 4.589], [1.333, 9.164, 1.355], [6.175, 7.311, 3.434], [8.926, 1.184, 7.015], [3.691, 4.009, 6.01], [8.047, 2.824, 2.317], [0.318, 1.469, 0.773]], "Si": [[3.15, 5.463, 5.368], [0.504, 5.274, 6.582], [4.411, 4.112, 0.069], [2.329, 8.617, 2.506], [4.25, 8.358, 0.281], [5.073, 3.529, 7.051], [7.655, 1.872, 7.719], [7.652, 4.103, 5.598], [1.606, 1.356, 3.875], [7.717, 6.96, 6.453], [9.155, 5.715, 1.328], [1.037, 5.941, 3.574], [7.138, 8.883, 8.9], [5.746, 6.137, 4.565]]}}, "structure_relaxed_by_dft": {"cubic_cell_side_angstrom": 9.723, "positions_angstrom": {"Al": [[6.892, 7.533, 1.8], [1.363, 4.698, 8.912], [9.53, 7.694, 8.834], [4.846, 1.313, 8.852], [4.81, 6.443, 7.563], [1.684, 0.542, 9.6], [5.733, 0.889, 6.074], [0.816, 0.535, 6.945], [8.895, 2.783, 0.689], [6.833, 8.863, 4.357], [8.344, 1.8, 3.873], [2.54, 2.583, 6.831], [0.095, 8.644, 4.659], [2.128, 7.665, 7.421], [7.755, 4.497, 2.944], [1.752, 3.793, 1.639], [3.823, 6.041, 2.34], [9.288, 9.662, 1.679]], "N": [[8.552, 5.349, 6.391], [0.922, 6.312, 7.926], [2.725, 3.941, 0.105], [4.13, 5.9, 4.118], [0.047, 0.583, 3.635], [8.255, 7.977, 5.208], [7.886, 7.642, 8.002], [6.707, 3.004, 6.619], [9.318, 5.479, 3.008], [6.465, 0.581, 8.05], [3.563, 7.779, 1.737], [4.342, 1.958, 7.159], [4.924, 4.736, 8.252], [6.665, 4.721, 4.333], [0.161, 4.341, 0.612], [6.053, 6.512, 6.211], [5.966, 8.309, 0.336], [1.466, 5.453, 5.139]], "O": [[1.726, 1.657, 5.51], [2.146, 5.373, 2.476], [1.821, 2.668, 2.969], [5.093, 2.633, 0.205], [1.291, 7.639, 3.485], [3.311, 6.576, 6.553], [8.746, 3.196, 4.823], [7.877, 8.852, 2.51], [8.508, 9.263, 0.038], [7.936, 2.719, 9.021], [3.642, 0.194, 9.683], [3.792, 7.609, 8.594], [9.72, 7.069, 0.727], [2.685, 0.17, 3.473], [1.255, 8.738, 6.058], [7.496, 5.789, 1.442], [1.154, 8.894, 8.478], [1.815, 1.486, 8.069], [1.23, 3.898, 7.256], [5.369, 9.089, 5.401], [4.819, 5.129, 1.284], [6.975, 0.983, 4.575], [1.335, 9.174, 1.363], [6.158, 7.311, 3.422], [8.915, 1.175, 7.017], [3.718, 4.002, 5.996], [8.072, 2.815, 2.307], [0.321, 1.466, 0.76]], "Si": [[3.161, 5.457, 5.371], [0.506, 5.267, 6.582], [4.42, 4.112, 0.071], [2.335, 8.627, 2.517], [4.265, 8.368, 0.29], [5.072, 3.525, 7.066], [7.64, 1.876, 7.721], [7.652, 4.104, 5.598], [1.592, 1.358, 3.873], [7.716, 6.948, 6.455], [9.169, 5.725, 1.33], [1.045, 5.933, 3.578], [7.147, 8.893, 8.896], [5.75, 6.141, 4.56]]}}, "run_times": ["a learned potential's quench at 7 K/ps in LAMMPS, 4 melts to a run, 4 runs (397 to 402 atoms): 3,713 to 5,318 s each on 4 vCPUs (AMD EPYC).", "a learned potential's quench of 6 small cells in LAMMPS (78 atoms): 305 s on 4 vCPUs (AMD EPYC).", "r²SCAN relaxation, 6 runs (78 to 80 atoms): 10 to 17 s each on 16 vCPUs (AMD EPYC, Intel Xeon).", "r²SCAN single point, 6 runs (78 to 80 atoms): 4 to 7 s each on 16 vCPUs (AMD EPYC, Intel Xeon).", "HSE06 single point, 6 runs (78 to 80 atoms): 10 to 17 s each on 16 vCPUs (AMD EPYC, Intel Xeon)."]}